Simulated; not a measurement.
{"reaction": "MoF5 + SiH3N(CH3)2 → Mo(N(CH3)2)F4 + SiH3F", "what": "Exchange of ligands in the gas: F on Mo changes places with N(CH3)2 on the Si of SiH3N(CH3)2.", "about": "One reaction of two uncharged molecules in the gas. The first is a precursor for atomic layer or chemical vapour deposition, a fragment of one or the product of its earlier exchanges, and the other a co-reactant, etchant, by-product or radical that it may meet. Such reactions run where doses overlap, and are only analogues of those on a surface. The reaction was listed by rule, so the same pair may react faster in another way, and its molecules may never have been made. Each is taken as a monomer, though some, such as BH3 and many of Al's, dimerise. Formulas show which atoms are joined, and no multiple bonds.", "method": {"program": "PySCF 2.15.1, in Gaussian basis sets with density fitting. Elements beyond Kr have scalar-relativistic core potentials, and lighter ones no relativity.", "search": "The learned potential OrbMol-v2 searched each molecule's shapes, conformers and spins. It sought the path from random guesses with the bonds half made, and by drawing the free molecules together, and followed each saddle down on both sides. Isomers of one complex are taken to interconvert freely.", "structures": "The lowest few forms of each molecule and the lowest path's saddles were relaxed in ωB97X-D3(BJ), in def2-TZVP with def2-SVP on C and H. So were that path's intermediates, and the reactants' complex and the deepest one where the potential binds them by over 34 kJ/mol, in one whole spin. That functional also gave the harmonic vibrations (by finite differences), the dipoles, the Mayer bond orders and the Hirshfeld charges, whose free atoms are spherical, spin-restricted Hartree–Fock ones. A structure that is marked as repeated is ωB97X-V's instead, as are its vibrations.", "energies": "Single points on those structures in def2-TZVPD, with no counterpoise correction. ωB97M-V is the main method, and each molecule has the spin that is lowest in it. Open shells are unrestricted, and so is a singlet saddle, pair's complex or molecule with a partly filled d shell, where ωB97X-D3(BJ) finds that lower. Those states were tested for stability only in that functional, from which the others start. The d⁰ molecules of Cr, Ru and Os were tested too, unless a doubt says otherwise, but are taken as open shells only where all four functionals prefer that by 8 kJ/mol or more, since exact exchange favours it. Other singlet molecules are restricted and untested. r²SCAN has no exact exchange, and usually puts barriers too low. Spin–orbit coupling is left out, but for the levels of free O, OH and halogen atoms, which are from separate first-order PBE0 runs in our DFT code.", "CCSD(T)": "On restricted Hartree–Fock orbitals with a frozen core, in def2-TZVPP, plus MP2's change on going to def2-QZVPP. It isn't extrapolated to a complete basis. Transition metals' outer s and p shells, and the d shells of Ga to Br and In to I, are correlated in these valence bases with no counterpoise correction, which overbinds their saddles and complexes (by up to 26 kJ/mol, or 39%, in a few tests in MP2).", "thermal_terms": "Ideal gases at 1 bar, of rigid rotors with unscaled harmonic vibrations, each in one conformer. The entropy of modes under about 100 cm⁻¹ is damped by Grimme's formula. All the methods share these terms.", "rates": "Transition-state theory from the free reactants over each saddle, with Eckart's tunnelling. That is in series with their meeting, as hard spheres 5 Å across, and with the products' parting, by detailed balance with such a meeting (or for a single product, with its falling apart at kT/h). They're forward rates, in the limit of high pressure, with any complex in a steady state. An error of 10 kJ/mol changes one eightfold at 300 °C. The shared entropies' error can be tenfold too, and isn't in the spread."}, "known_errors": ["Against measurements on small molecules, ωB97M-V missed three of our five marks. Its reaction enthalpies are off by 7 kJ/mol on average (8%) in 27 cases with no transition metal, which passed, and by 20 (24%) in 14 with one, which missed. Its 16 rates of abstraction are off threefold on average, which passed. Its 12 other rates are off twentyfold, and their changes between like cases by 106%, which missed. The worst are its only two of transition metals: Ti(NMe2)4 with NH3 is ten million times too slow, for no known reason, and Fe(CO)4 with H2, which changes spin, 20,000 times too fast. Its 20 activation energies are off by 7 kJ/mol (42%), which missed. In that order CCSD(T), which lacks that Ti case, is off by 6%, 16%, elevenfold, eightfold and 21%. Four more cases have no calculated rate. Nearly all the rates are of silanes and germanes, and none is of Mo, W, Ru, Rh or Ir, nor of an exchange between centres, a silylation, an addition to an oxo or a transfer of O.", "In 47 random cases with a rate, most of them small, a separate search from other random starts gave one over ten times higher in 1 (2%), by 300,000 times, and over ten times lower in 2.", "DFT refines only the potential's lowest saddle for a stage, unless that fails. "], "molecules": {"MoF5": {"spin": "doublet", "reacting_bonds": ["Mo–F 1.81 Å, order 0.96"], "charges_e": ["Mo +1.08"], "dipole_D": 0.73, "symmetry_number": 2}, "SiH3N(CH3)2": {"spin": "singlet", "reacting_bonds": ["Si–N 1.72 Å, order 1.11"], "charges_e": ["Si +0.34"], "dipole_D": 1.06, "symmetry_number": 1}, "Mo(N(CH3)2)F4": {"spin": "doublet", "reacting_bonds": ["Mo–N 1.86 Å, order 1.33"], "charges_e": ["Mo +0.96"], "dipole_D": 4.2, "symmetry_number": 2}, "SiH3F": {"spin": "singlet", "reacting_bonds": ["Si–F 1.61 Å, order 1.06"], "charges_e": ["Si +0.43"], "dipole_D": 1.32, "symmetry_number": 3}}, "reaction_enthalpy_at_298_K_kJ_mol": {"ωB97M-V": -127.5, "PW6B95-D3(BJ)": -135.5, "PBE0-D3(BJ)": -129.5, "r²SCAN-D4": -128.3, "CCSD(T)": -152.6, "range": "25.1 kJ/mol, 19% of their mean size", "signs": "agree"}, "of_which_zero_point_kJ_mol": 2.8, "reaction_entropy_at_298_K_J_mol_K": -28.4, "ωB97M-V_reaction_free_energy_at_1_bar_kJ_mol": {"100 °C": -117.0, "200 °C": -114.2, "300 °C": -111.5, "400 °C": -108.8}, "paths": [{"whole_spin": "doublet", "tries": 128, "path": "The lowest found. A lower one may exist.", "stages": [{"repeated": "So it was repeated in ωB97X-V, which gave any structure and vibrations here. ", "saddle_between": "the reactants' complex and the products' complex, by descents on the potential, whose saddle is like this one", "imaginary_mode_cm-1": "171i", "enthalpy_over_the_free_reactants_at_298_K_kJ_mol": {"ωB97M-V": -67.1, "PW6B95-D3(BJ)": -65.5, "PBE0-D3(BJ)": -57.2, "r²SCAN-D4": -67.3, "range": "10.1 kJ/mol, 16% of their mean size", "signs": "agree"}, "of_which_zero_point_kJ_mol": 9.8, "entropy_at_298_K_J_mol_K": -213.3, "parting": ["Mo–F 2.13 Å, order 0.35", "Si–N 2.07 Å, order 0.52"], "forming": ["Mo–N 2.07 Å, order 0.74", "Si–F 1.78 Å, order 0.62"], "charge_on_the_first_reactants_atoms_e": -0.08, "spin_on_them": 0.99, "structure_Å": "Mo 0.00 0.00 0.00; F -1.44 0.92 -0.76; F 0.55 1.54 0.77; F -1.15 -1.13 0.84; F 1.46 -0.90 0.75; F -0.24 -1.59 -1.39; C 2.54 0.72 -1.44; H 2.55 1.78 -1.13; H 3.00 0.11 -0.65; H 3.12 0.61 -2.37; N 1.15 0.27 -1.70; C 0.52 1.19 -2.68; H 1.17 1.25 -3.57; H -0.47 0.81 -2.98; H 0.40 2.20 -2.26; Si 1.18 -1.65 -2.47; H 2.38 -2.02 -1.69; H 1.51 -0.97 -3.77; H 0.60 -2.93 -2.99"}], "lowest_complexes_found": [{"what": "the reactants' complex", "enthalpy_over_the_free_reactants_at_298_K_kJ_mol": {"ωB97M-V": -129.3, "PW6B95-D3(BJ)": -123.8, "PBE0-D3(BJ)": -118.8, "r²SCAN-D4": -123.3, "range": "10.5 kJ/mol, 8% of their mean size", "signs": "agree"}, "entropy_at_298_K_J_mol_K": -200.7, "parting": ["Mo–F 1.84 Å, order 0.89", "Si–N 1.80 Å, order 0.85"], "forming": ["Mo–N 2.26 Å, order 0.46", "Si–F 2.71 Å, order 0.05"], "charge_on_the_first_reactants_atoms_e": -0.22, "spin_on_them": 0.98}]}], "rates": {"°C": [100, 200, 300, 400], "log10_rate_constant_cm3_per_molecule_and_s": {"ωB97M-V": [-9.5, -10.0, -11.0, -11.7], "PW6B95-D3(BJ)": [-9.6, -10.2, -11.1, -11.8], "PBE0-D3(BJ)": [-9.8, -11.0, -11.9, -12.5], "r²SCAN-D4": [-9.5, -10.0, -11.0, -11.7], "range": [0.3, 1.0, 0.9, 0.8]}, "ωB97M-V_log10_chance_per_collision": [0.0, -0.6, -1.6, -2.3], "ωB97M-V_limited_at_300_°C_by": "a saddle", "ωB97M-V_tunnelling_factor_at_the_highest_saddle": [1.0, 1.0, 1.0, 1.0]}, "doubts": ["Some of these results are doubtful; see the notes after them."], "notes_on_the_results": {"doubts": ["Its highest saddle lies below the free reactants in electronic energy, where transition-state theory overstates the rate. No barrier was sought on the way into the complex before it."]}, "run_times": ["search over shapes, conformers and spins, with the learned potential OrbMol-v2, 4 runs (5 to 14 atoms): 13 to 43 s each on 4 vCPUs (AMD EPYC, Intel Xeon).", "ωB97X-D3(BJ) relaxations and vibrations, and single points in four functionals, in PySCF (6 atoms): 1,001 s on 16 vCPUs (AMD EPYC).", "ωB97X-D3(BJ) relaxations and vibrations, and single points in four functionals, in PySCF, 2 runs (5 to 13 atoms): 30 to 245 s each on 4 vCPUs (AMD EPYC).", "ωB97X-D3(BJ) relaxations and vibrations, and single points in four functionals, in PySCF (14 atoms): 1,570 s on 8 vCPUs (AMD EPYC).", "search for a reaction's path, with the learned potential OrbMol-v2, 2 runs (19 atoms): 488 to 586 s each on 16 vCPUs (AMD EPYC).", "ωB97X-D3(BJ) saddle search and vibrations, and single points in four functionals, in PySCF (19 atoms): 3,744 s on 16 vCPUs (AMD EPYC).", "ωB97X-V saddle search and vibrations, and single points in four functionals, in PySCF (19 atoms): 3,366 s on 32 vCPUs (Intel Xeon).", "ωB97X-D3(BJ) relaxation of a complex, its vibrations, and single points in four functionals, in PySCF (19 atoms): 3,318 s on 16 vCPUs (AMD EPYC).", "CCSD(T) in a triple-zeta basis, and MP2 in that and a quadruple-zeta one, in PySCF (6 atoms): 2,412 s on 16 vCPUs (AMD EPYC).", "CCSD(T) in a triple-zeta basis, and MP2 in that and a quadruple-zeta one, in PySCF (13 atoms): 349 s on 8 vCPUs (AMD EPYC).", "CCSD(T) in a triple-zeta basis, and MP2 in that and a quadruple-zeta one, in PySCF (14 atoms): 20,916 s on 32 vCPUs (AMD EPYC).", "CCSD(T) in a triple-zeta basis, and MP2 in that and a quadruple-zeta one, in PySCF (5 atoms): 18 s on 4 vCPUs (AMD EPYC)."]}